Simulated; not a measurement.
{"formula": "KBeCmF6", "space_group": "P2_1/m", "property": "effective masses", "method": {"name": "r²SCAN without spin–orbit coupling or phonons, as the bare bands' conductivity masses, averaged over each edge's carriers at 300 K", "program": "The DFT code and BoltzTraP2 26.3.1"}, "notes": ["A carrier's mass is the harmonic mean over directions.", "The distance to the next band is the least at one k-point, among the states within 0.1 eV of the edge.", "The moments are held in their order, which a real crystal may have lost at 300 K. Another order, even of nearly the same energy, can halve or double a heavy mass.", "Values are capped at 50 mₑ. A heavier mass is only rough, and the interpolation's noise can make it far too light.", "In reality an actinide's 5f bands are much changed by spin–orbit coupling and by correlation, which are left out, so the figures for any edge that is made of them are only a rough guide.", "Coordinates of k are in the reciprocal axes of the conventional cell.", "The remaining notes are on the crystal's structure and ground state.", "Nearly all the compounds of Cm from which the hull is built are copies of like elements' compounds, so a missing competing phase is likelier than usual.", "The gap of a halide in r²SCAN is typically 25 to 35% too narrow, by our tests.", "With spin–orbit coupling a gap in r²SCAN is usually too narrow, so it needn't be nearer the real one than the gap without.", "r²SCAN can choose the wrong magnetic order, or give one to a crystal that really has none."], "caution": "Some of these results are doubtful; see the notes after them.", "values": {"electron_mass_mₑ": "over 50", "electron_masses_by_direction_mₑ": {"along b": "over 50", "at 14° from a": "over 50", "at 14° from the normal to the ab plane": "over 50"}, "electron_density_of_states_mass_mₑ": "over 50", "conduction_bottom_at": "zone-boundary point k = (0.5, 0, 0)", "distance_to_the_next_conduction_band_of_its_spin_eV": 0.0, "hole_mass_mₑ": "over 50", "hole_masses_by_direction_mₑ": {"along b": "over 50", "along a": "over 50", "normal to the ab plane": "over 50"}, "hole_density_of_states_mass_mₑ": 34, "effective_density_of_valence_states_at_300_K_per_cm3": 5e+21, "valence_top_at": "zone-boundary point k = (0, 0, 0.5)", "distance_to_the_next_valence_band_of_its_spin_eV": 0.01}, "structure": {"cell": {"a": 6.306, "b": 6.06, "c": 7.122, "beta": 112.41}, "sites": [["K", "2e", 0.0697, 0.25, 0.2093], ["Be", "2e", 0.7609, 0.25, 0.5275], ["Cm", "2e", 0.3838, 0.25, 0.818], ["F", "2e", 0.535, 0.25, 0.5616], ["F", "2e", 0.9707, 0.25, 0.733], ["F", "4f", 0.2253, 0.5458, 0.5983], ["F", "4f", 0.3093, 0.5026, 0.0383]], "relaxed_in": "r²SCAN", "starting_structure": "a guess, made by putting other elements into another crystal's structure, with its cell estimated from like compounds, by learned potentials and a fit to DFT's volumes"}, "ground_state": {"method": "r²SCAN", "program": "dft", "energy_above_hull_meV_per_atom": 1, "magnetic_order": "antiferromagnetic"}, "notes_on_the_results": {"notes": ["The conduction band comes within 0.02 eV of its bottom at Γ too.", "Electrons, whose edge lies at the zone-boundary point k = (0.5, 0, 0): 350 mₑ along b, 1800 at 14° from a and 4200 at 14° from the normal to the ab plane, with a harmonic mean of 810. Their band comes within 0.02 eV of that edge at Γ, where the gap counts as direct. Their density-of-states mass, with all bands and valleys, is 53 mₑ. At the edge's own wavevector, the next band of its spin lies 0.02 eV higher. Among the states within 0.1 eV of the edge, that vertical distance falls to zero.", "The valence band comes within 0.02 eV of its top at Γ too.", "Holes, whose edge lies at the zone-boundary point k = (0, 0, 0.5): 67 mₑ along b, 410 along a and 4700 normal to the ab plane, with a harmonic mean of 170. Their band comes within 0.02 eV of that edge at Γ, where the gap counts as direct. Their density-of-states mass, with all bands and valleys, is 34.2 mₑ. At the edge's own wavevector, the next band of its spin lies 0.08 eV lower. Among the states within 0.1 eV of the edge, that vertical distance falls to about 0.01 eV."], "on_the_method": {"known_error": "We have no test on magnets or on bands as narrow as its electrons' and holes', whose masses depend strongly on the functional, and whose real carriers often hop as small polarons."}}, "run_times": {"this_property": ["r²SCAN single point with band energies, 4 runs (18 atoms, 150 k-points, spin-polarised): from 78 s (bands at 77 k-points) to 3.3 min (bands at 320 k-points) on 16 vCPUs (Intel Xeon), summing to 9.1 min.", "BoltzTraP2, band interpolation and Boltzmann transport (18 atoms, 28 bands, 77 irreducible k-points): 10 s on 4 vCPUs (Intel Xeon).", "Together these used 2.4 vCPU-hours."]}}